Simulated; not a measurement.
{"material": "P-4m2 AlInAs₂(100) [zincblende (110)] on Pnma YScO₃(001)", "family": "junctions of semiconductors and insulators", "design": {"substrate": "YScO3", "film": "AlInAs2", "fit": 1}, "method": "One abrupt interface between two stoichiometric slabs in vacuum, at 0 K, with the film strained to the substrate. Indices are on the axes of each space group's standard setting. Each crystal was relaxed beforehand in r²SCAN+rVV10 in VASP. The learned potential PET-MAD ranked its faces and endings, and with D3 chose the arrangement, and but for magnetic metals and some other magnets set the film's thinning and inner displacements and each slab's far face, which DFT holds as they are. r²SCAN+rVV10 in our DFT code (PAW, 480 eV, dipole correction) relaxed up to 6 Å on each side of the interface, and the same atoms of each slab alone, for up to three pairs of endings. The values are those of the pair with the highest work of separation less the cost of its two cuts, which is the potential's less what the bare slabs gain in DFT. Band edges are those of the unstrained bulk crystals in HSE06, plus any spin–orbit shift from r²SCAN in VASP, lined up by the atoms' potentials in each slab's middle, and followed to the interface along any field there.", "check_against_measurements": {"summary": "The valence offsets were compared with published measurements on 103 pairs, whatever face was measured, and the conduction offsets on 40, many of them derived from measured gaps. They were 0.91 and 0.93 eV off (root mean square). Half of the valence offsets were within 0.38 eV, but 19 missed by over 1 eV, and the worst by 3.9 eV. Sorted afterwards, those with a face that is said to be made neutral by a partly filled plane, or with a warning of a field, did no better than predicting no change, and those with a gap of over 6 eV were about 1.2 eV off. The work and the dipole are unchecked. About a fifth of the library was added after this comparison: most of its magnets, ordered alloys and semimetals, every crystal of over 24 atoms, and those with Pr, Nd or a noble gas.", "properties": {"valence offset": {"bar": "missed, with a mean error in a change of 0.92 eV, against a bar of 0.35 and 1.76 for predicting no change", "least_change_taken_as_resolved": "0.95 eV"}, "conduction offset": {"bar": "missed, with a mean error in a change of 0.70 eV, against a bar of 0.35 and 1.42 for predicting no change", "least_change_taken_as_resolved": "0.95 eV"}}}, "warnings": ["Under this face, AlInAs₂'s ordered cell has planes with unlike shares of In and Al, where a random alloy's are alike. So its bare levels and the values belong to this ordering and ending, and needn't be the alloy's.", "AlInAs₂ is a small ordered cell, which stands for a crystal whose mixed atoms are usually disordered. Its gap and band edges may differ from a random one's by a few tenths of an eV.", "Nothing tests how far the two crystals would react in time, or whether this interface could be grown. Other faces, endings or oxygen contents can give very different values."], "substrate": {"formula": "YScO3", "space_group": "Pnma", "lattice_lengths_A": [5.715, 7.888, 5.417], "face": "(001)", "cells_in_the_ending": 1, "outer_planes_before_relaxing": "O₂, O at 0.3 Å, Y₂Sc₂ at 1.0 Å, O at 1.7 Å", "on_the_relaxed_bare_face": "each element's outermost atom lies at a depth of 0.0 Å for O, 0.7 Å for Y and 0.8 Å for Sc", "hse06_gap_eV": 6.3, "r2scan_rvv10_gap_without_spin_orbit_coupling_eV": 5.03, "spin_orbit_coupling_included": true, "bare_ionisation_energy_eV": 6.72, "bare_electron_affinity_eV": 0.42}, "film": {"formula": "AlInAs2", "space_group": "P-4m2", "lattice_lengths_A": [4.14, 4.14, 5.898], "face": "(100)", "cells_in_the_ending": 1, "outer_planes_before_relaxing": "AlAs, InAs at 2.1 Å", "on_the_relaxed_bare_face": "each element's outermost atom lies at a depth of 0.0 Å for As, 0.8 Å for Al and 2.3 Å for In", "note": "The lattice lengths are the unstrained crystal's, and the bare levels the strained film's.", "hse06_gap_eV": 1.4, "r2scan_rvv10_gap_without_spin_orbit_coupling_eV": 1.22, "spin_orbit_coupling_included": true, "bare_ionisation_energy_eV": 5.3, "bare_electron_affinity_eV": 3.91}, "fit": "2 cells of AlInAs₂(100) on 1 of YScO₃(001), with [001] along [100], in 45.1 Å² and 118 atoms; the film is strained by −3.1% and −4.7% in the plane and +2.9% along its normal", "values": {"valence_offset_eV": 2.87, "conduction_offset_eV": -2.04, "work_of_separation_J_per_m2": 1.94, "shortest_distance_across_A": 1.79, "interface_dipole_eV": 1.45, "alignment": "straddling (type I), with the lower conduction edge in AlInAs₂ and the higher valence edge in AlInAs₂"}, "standard_errors": {}, "definitions": {"valence_offset_eV": "The film's valence edge less the substrate's.", "conduction_offset_eV": "The film's conduction edge less the substrate's.", "work_of_separation_J_per_m2": "The energy to part the interface into two relaxed slabs, with the film still strained.", "shortest_distance_across_A": "The shortest distance between an atom of the substrate and one of the film.", "interface_dipole_eV": "How far joining raises the film's levels against the substrate's, from where a common vacuum level puts them."}, "search": ["the learned potential PET-MAD, with D3's dispersion, relaxed 32 placings of 2 pairs of endings, and has a work of separation of 2.00 J/m² for this one", "YScO₃ ends, before relaxing and in one cell of its face, in O₂, O at 0.3 Å, Y₂Sc₂ at 1.0 Å, O at 1.7 Å", "AlInAs₂ ends, before relaxing and in one cell of its face, in AlAs, InAs at 2.1 Å", "AlInAs₂'s indices are on its ordered cell's axes, and its (100) is the (110) face of its parent zincblende"], "other_endings": ["in the same DFT with AlInAs₂ ending in InAs, AlAs at 2.1 Å, which ranks 0.56 J/m² behind: valence offset +2.27 eV, conduction offset −2.64 eV, dipole +0.72 eV and work of separation 1.37 J/m², with a bare ionisation energy of 5.17 eV for AlInAs₂ and In–O nearest across (its joined cell's furthest atom, of O, moved 0.61 Å)"], "bonding": "shortest distance across 1.79 Å (Al–O, the film's atom first); contacts within 1.17 times their covalent radii and 0.7 Å of both atoms' shortest: Al–O 4.4 per nm² at 1.79 Å, As–Y 4.4 per nm² at 2.84–2.85 Å", "structure": {"cell_A": [[5.715, 0.0, 0.0], [0.0, 7.888, 0.0], [0.0, 0.0, 57.6]], "symbols": "O O O Y Sc Sc Y O O O O O O Y Sc Sc Y O O O O O O Y Sc Sc Y O O O O O O Y Sc Sc Y O O O O O O Y Sc Sc Y O O O O O O Y Sc Sc Y O O O O O O Y Sc Sc Y O O O In As Al As In As Al As In As Al As In As Al As In As Al As In As Al As In As Al As In As Al As In As Al As In As Al As In As Al As In As Al As", "substrate_atoms": 70, "positions_from_the_learned_potential_A": [[2.09, 3.76, 7.21], [2.09, 0.18, 7.22], [0.33, 5.92, 7.48], [3.08, 1.97, 7.95], [0.22, 7.85, 8.0], [0.22, 3.98, 8.0], [2.61, 5.92, 7.99], [5.35, 1.97, 8.25], [4.06, 4.49, 9.07], [4.07, 7.34, 9.07], [1.08, 4.36, 9.76], [1.09, 7.46, 9.76], [2.53, 1.97, 10.03], [5.36, 5.91, 10.54], [2.9, 7.87, 10.71], [2.9, 3.96, 10.71], [0.38, 1.97, 10.82], [3.2, 5.92, 11.41], [4.61, 3.38, 11.75], [4.61, 0.57, 11.75], [1.76, 3.41, 12.38], [1.76, 0.53, 12.38], [0.33, 5.92, 12.7], [3.22, 1.97, 13.3], [0.0, 0.0, 13.4], [0.0, 3.94, 13.4], [2.49, 5.92, 13.51], [5.39, 1.97, 14.11], [3.96, 4.48, 14.43], [3.96, 7.36, 14.43], [1.1, 4.48, 15.09], [1.1, 7.36, 15.09], [2.53, 1.97, 15.41], [5.35, 5.92, 16.01], [2.86, 0.0, 16.11], [2.86, 3.94, 16.11], [0.36, 1.97, 16.21], [3.18, 5.92, 16.81], [4.61, 3.41, 17.14], [4.61, 0.53, 17.14], [1.76, 3.41, 17.8], [1.76, 0.53, 17.8], [0.33, 5.92, 18.12], [3.22, 1.97, 18.72], [0.0, 0.0, 18.82], [0.0, 3.94, 18.82], [2.49, 5.92, 18.92], [5.39, 1.97, 19.52], [3.96, 4.48, 19.85], [3.96, 7.36, 19.85], [1.13, 4.49, 20.48], [1.12, 7.36, 20.49], [2.52, 1.97, 20.9], [5.36, 5.92, 21.44], [2.85, 0.0, 21.49], [2.85, 3.94, 21.49], [0.31, 1.96, 21.68], [3.16, 5.92, 22.12], [4.69, 3.61, 22.47], [4.69, 0.32, 22.47], [1.79, 3.51, 23.28], [1.79, 0.42, 23.29], [0.34, 5.92, 23.61], [3.12, 1.97, 24.21], [5.66, 0.01, 24.25], [5.66, 3.93, 24.24], [2.61, 5.92, 24.16], [5.29, 1.97, 24.45], [3.83, 4.26, 25.23], [3.83, 7.58, 25.24], [5.54, 1.98, 49.7], [4.09, 3.95, 50.39], [3.13, 3.95, 48.12], [1.74, 1.98, 48.02], [0.25, 1.98, 45.89], [4.32, 3.95, 45.94], [3.13, 3.95, 43.79], [1.75, 1.98, 43.79], [0.27, 1.98, 41.66], [4.35, 3.95, 41.66], [3.13, 3.95, 39.53], [1.75, 1.98, 39.53], [0.27, 1.98, 37.4], [4.35, 3.95, 37.41], [3.13, 3.95, 35.28], [1.75, 1.98, 35.28], [0.27, 1.98, 33.15], [4.35, 3.95, 33.15], [3.12, 3.92, 31.03], [1.7, 1.98, 30.99], [0.27, 1.98, 28.79], [4.35, 3.96, 28.92], [3.07, 4.08, 26.84], [1.81, 1.98, 26.7], [5.54, 5.92, 49.7], [4.09, 0.0, 50.39], [3.13, 0.0, 48.12], [1.74, 5.92, 48.02], [0.25, 5.92, 45.89], [4.32, 0.01, 45.94], [3.13, 0.01, 43.79], [1.75, 5.92, 43.79], [0.27, 5.92, 41.66], [4.35, 0.01, 41.66], [3.13, 0.01, 39.53], [1.75, 5.92, 39.53], [0.27, 5.92, 37.4], [4.35, 0.01, 37.41], [3.13, 0.01, 35.28], [1.75, 5.92, 35.28], [0.27, 5.92, 33.15], [4.35, 0.01, 33.15], [3.12, 0.05, 31.03], [1.8, 5.92, 31.07], [0.25, 5.92, 29.02], [4.35, 7.89, 28.92], [3.07, 7.77, 26.84], [1.41, 5.92, 26.74]], "relaxed_positions_A": [[2.09, 3.76, 7.21], [2.09, 0.18, 7.22], [0.33, 5.92, 7.48], [3.08, 1.97, 7.95], [0.22, 7.85, 8.0], [0.22, 3.98, 8.0], [2.61, 5.92, 7.99], [5.35, 1.97, 8.25], [4.06, 4.49, 9.07], [4.07, 7.34, 9.07], [1.08, 4.36, 9.76], [1.09, 7.46, 9.76], [2.53, 1.97, 10.03], [5.36, 5.91, 10.54], [2.9, 7.87, 10.71], [2.9, 3.96, 10.71], [0.38, 1.97, 10.82], [3.2, 5.92, 11.41], [4.61, 3.38, 11.75], [4.61, 0.57, 11.75], [1.76, 3.41, 12.38], [1.76, 0.53, 12.38], [0.33, 5.92, 12.7], [3.22, 1.97, 13.3], [0.0, 0.0, 13.4], [0.0, 3.94, 13.4], [2.49, 5.92, 13.51], [5.39, 1.97, 14.11], [3.96, 4.48, 14.43], [3.96, 7.36, 14.43], [1.1, 4.48, 15.09], [1.1, 7.36, 15.09], [2.53, 1.97, 15.41], [5.35, 5.92, 16.01], [2.86, 0.0, 16.11], [2.86, 3.94, 16.11], [0.36, 1.97, 16.21], [3.18, 5.92, 16.81], [4.61, 3.41, 17.14], [4.61, 0.53, 17.14], [1.76, 3.41, 17.8], [1.76, 0.53, 17.8], [0.33, 5.92, 18.12], [3.22, 1.97, 18.72], [0.0, 0.0, 18.82], [0.0, 3.94, 18.82], [2.49, 5.92, 18.92], [5.39, 1.97, 19.52], [3.96, 4.48, 19.85], [3.96, 7.36, 19.85], [1.13, 4.49, 20.47], [1.13, 7.35, 20.47], [2.52, 1.97, 20.9], [5.36, 5.92, 21.44], [2.85, 0.0, 21.48], [2.85, 3.94, 21.48], [0.31, 1.97, 21.72], [3.14, 5.92, 22.11], [4.71, 3.67, 22.44], [4.71, 0.27, 22.44], [1.8, 3.53, 23.29], [1.81, 0.42, 23.29], [0.34, 5.92, 23.61], [3.13, 1.97, 24.22], [5.67, 0.0, 24.25], [5.67, 3.94, 24.25], [2.63, 5.92, 24.16], [5.31, 1.97, 24.31], [3.84, 4.22, 25.25], [3.84, 7.62, 25.25], [5.51, 1.97, 49.73], [4.07, 3.94, 50.41], [3.1, 3.94, 48.15], [1.72, 1.97, 48.05], [0.23, 1.97, 45.92], [4.29, 3.94, 45.97], [3.1, 3.94, 43.82], [1.72, 1.97, 43.82], [0.25, 1.97, 41.69], [4.33, 3.95, 41.69], [3.1, 3.94, 39.56], [1.72, 1.97, 39.56], [0.25, 1.97, 37.43], [4.33, 3.95, 37.43], [3.1, 3.94, 35.31], [1.72, 1.97, 35.3], [0.25, 1.97, 33.18], [4.33, 3.95, 33.18], [3.1, 3.92, 31.05], [1.68, 1.98, 31.01], [0.25, 1.98, 28.82], [4.31, 3.95, 28.93], [3.03, 4.06, 26.84], [1.72, 1.97, 26.68], [5.51, 5.92, 49.73], [4.07, -0.0, 50.41], [3.1, -0.0, 48.15], [1.72, 5.91, 48.05], [0.23, 5.92, 45.92], [4.29, -0.0, 45.97], [3.1, 0.0, 43.82], [1.72, 5.92, 43.82], [0.25, 5.92, 41.69], [4.33, 0.0, 41.69], [3.1, 0.0, 39.56], [1.72, 5.92, 39.56], [0.25, 5.92, 37.43], [4.33, 0.0, 37.43], [3.1, 0.0, 35.31], [1.72, 5.92, 35.3], [0.25, 5.92, 33.18], [4.33, 0.0, 33.18], [3.1, 0.03, 31.05], [1.76, 5.92, 31.08], [0.22, 5.92, 29.02], [4.32, 7.89, 28.93], [3.03, 7.78, 26.84], [1.4, 5.92, 26.73]], "largest_force_eV_per_A": 0.051}, "run_times": ["structure search with the learned potential PET-MAD and D3 (118 atoms): 297 s on 16 vCPUs (AMD EPYC).", "r²SCAN+rVV10 potentials and edges of a bulk crystal in our DFT code, 2 runs (4 to 20 atoms): 4 to 13 s each on 16 vCPUs (AMD EPYC).", "HSE06 band edges of a bulk crystal in our DFT code (20 atoms): 14 s on 60 vCPUs (AMD EPYC).", "HSE06 band edges of a bulk crystal in our DFT code (4 atoms): 7 s on 16 vCPUs (AMD EPYC).", "r²SCAN+rVV10 relaxation of a slab in our DFT code, 5 runs (48 to 118 atoms): 39 to 856 s each on 16 vCPUs (AMD EPYC, Intel Xeon).", "r²SCAN+rVV10 single point of a slab in our DFT code, 5 runs (48 to 118 atoms): 40 to 515 s each on 16 vCPUs (AMD EPYC, Intel Xeon)."]}